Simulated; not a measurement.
{"formula": "CsCu2F7", "space_group": "C2/c", "property": "Bader charges", "method": {"name": "r²SCAN, with Bader's analysis of the density", "program": "our DFT code", "known_error": "In our tests on over 100 crystals, our DFT code's and VASP's mean charges of an element differed by 0.01 e in the median, and by about 0.3 e at most, in perchlorates, where our DFT code's match a calculation with all the electrons."}, "notes": ["Sites are numbered by element in the order of the structure's list, and are given only where an element's atoms differ by 0.05 e or more.", "A Bader charge is not an oxidation state: in a salt it's usually smaller, and in an alloy it also counts how the atoms share the space.", "Our own script averages the atoms' charges, and gives any maximum of the density on a bond between two like atoms of a non-metal or metalloid to those atoms.", "The remaining notes are on the crystal's structure and ground state.", "In our tests on oxides and fluorides of Cu or Ag that is beyond divalent, the gap in r²SCAN was typically 45 to 65% narrower than HSE06's, which may itself be too wide."], "structure": {"cell": {"a": 10.828, "b": 10.242, "c": 6.382, "beta": 119.38}, "sites": [["Cs", "4e", 0, 0.1935, 0.25], ["Cu", "8f", 0.1774, 0.3922, 0.8717], ["F", "4e", 0, 0.6806, 0.25], ["F", "8f", 0.1271, 0.4753, 0.4859], ["F", "8f", 0.1529, 0.0453, 0.0131], ["F", "8f", 0.2285, 0.2517, 0.7733]], "relaxed_in": "r²SCAN", "starting_structure": "a guess, made by putting other elements into another crystal's structure, and relaxing or resizing it with learned potentials"}, "values": {"mean_charges_e": {"Cs": 0.96, "Cu": 1.61, "F": -0.6}, "charges_of_unlike_sites_e": {"F1": -0.6, "F2": -0.61, "F3": -0.56, "F4": -0.62}, "mean_basin_volumes_Å3": {"Cs": 33.6, "Cu": 8.4, "F": 14.8}}, "ground_state": {"method": "r²SCAN", "program": "our DFT code", "energy_above_hull_meV_per_atom": 66, "magnetic_order": "none"}, "run_times": {"this_property": ["Our DFT code, r²SCAN single point with Bader charges (20 atoms, 120 k-points): 17 s on 16 vCPUs (Intel Xeon)."]}}